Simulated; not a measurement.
{"title": "Diffusion of Ta through NbSi₂, as an interstitial", "series": ["Guests in NbSi₂, between the sites", "Ta in silicides, between the sites"], "method": "Plane-wave PAW DFT in our DFT code, in a neutral periodic cell of the ideal crystal, of fixed size, at 0 K, with no zero-point energy or spin–orbit coupling. The learned potential PET-OMat-S 1.0 proposed starting structures, and gives none of the values. r²SCAN relaxed them with quicker settings: a 2×2×2 k-mesh, a smearing of 0.2 eV, coarser grids, larger cores for a host's late metals, and plane waves that fade out around 390 eV. r²SCAN's energies are single points at those structures, on a 5×5×5 mesh (interpolated from a coarser one) with that cutoff at 390 eV and a search for lower electronic and magnetic states, and are extrapolated from a smearing of 0.1 eV to none. PBEsol, RPBE and optB86b-vdW gave single points on the coarse mesh, with spin only where r²SCAN has moments and with those structures stretched to each one's own lattice, and take r²SCAN's correction for the mesh. Tantalum has 13 valence electrons.", "search": "The potential found 25 forms and tried 127 paths between them. r²SCAN then made 23 relaxations, screened the saddles that could matter by single points, and made 12 climbing-image elastic bands, from bent starts. No saddle's vibrations were calculated. The search lets the guest push out a host atom that stays near, but adds no other defect to the ideal crystal. This is diffusion through the perfect lattice, while in a real film grain boundaries are often much faster.", "definitions": "The migration barrier is the highest saddle of the lowest path found on which the guest can travel without end, over the defect's lowest form. The highest saddle over the guest's own element is the solution energy plus the barrier. The guest comes from body-centred cubic Ta. A relaxation volume is by how much the defect would swell the crystal at a fixed shape (which the bulk modulus also assumes), and directions are on the conventional cell's three axes.", "known_errors": "Interstitials' barriers in compounds haven't been checked against measurements. In tests, a final mesh 1.6 times as dense moved 9 barriers by 0.01 eV on average (0.4% of their size, and 0.03 eV at most), and 21 vacancies' formation energies by 0.03 eV on average (1.4% of their size, and 0.13 eV at most). Cells of twice the size moved 14 barriers by 0.09 eV on average (3.0% of their size, and 0.39 eV at most), and 12 vacancies' formation energies by 0.07 eV on average (2.3% of their size, and 0.29 eV at most). VASP in our DFT code's place moved 7 barriers by 0.01 eV on average (0.3% of their size, and 0.02 eV at most), and 4 vacancies' formation energies by 0.01 eV on average (0.3% of their size, and 0.02 eV at most). The search can miss a lower path or form. Of 53 routes that a test searched again, twice as hard and with other potentials, 4 ended with a saddle or a resting form over 0.1 eV lower, and 2 with one that much higher, by up to 23% of the barrier. ", "host": {"name": "NbSi₂", "structure": "CrSi₂ type", "space_group": "P6_222 (180)", "r²SCAN lattice constants, Å": [4.795, 4.795, 6.582], "r²SCAN bulk modulus, GPa": 185, "supercell": "162 sites, at least 13.16 Å from their images", "formation energy, eV per atom": {"r²SCAN": -0.54, "PBEsol": -0.66, "RPBE": -0.53, "optB86b-vdW": -0.53}, "r²SCAN mean Bader charges, e": {"Nb": 0.9, "Si": -0.45}, "r²SCAN chemical potentials, in eV from the pure elements'": {"Nb-rich": {"Nb": 0.0, "Si": -0.8}, "Si-rich": {"Nb": -1.61, "Si": 0.0}}}, "values": {"migration barrier, eV": {"r²SCAN": 1.0, "PBEsol": 0.88, "RPBE": 0.85, "optB86b-vdW": 0.86}, "solution energy, eV": {"r²SCAN": 4.62, "PBEsol": 4.79, "RPBE": 4.59, "optB86b-vdW": 4.61}, "highest saddle over the guest's own element, eV": {"r²SCAN": 5.62, "PBEsol": 5.68, "RPBE": 5.44, "optB86b-vdW": 5.47}, "directions": "That barrier is for travel along [0 0 1] or any equivalent.", "migration barrier in all three dimensions, eV": {"r²SCAN": 1.29, "PBEsol": 1.21, "RPBE": 1.11, "optB86b-vdW": 1.1}, "with the guest never resting on a host atom's site": {"lowest such form over the lowest of all, eV": {"r²SCAN": 0.1, "PBEsol": 0.1, "RPBE": 0.1, "optB86b-vdW": 0.09}, "migration barrier from that form, eV": {"r²SCAN": 0.89, "PBEsol": 0.78, "RPBE": 0.75, "optB86b-vdW": 0.77}}, "agreement": "r²SCAN, PBEsol, RPBE and optB86b-vdW put the migration barrier from 0.85 to 1.00 eV, a spread of 15% of r²SCAN's value."}, "rates": {"about": "Each is log₁₀ of a rate in s⁻¹, as ν exp(−E/kT) with that functional's energy. ν is 3.2 THz, the frequency in a sine-shaped well of the limiting hop's r²SCAN height, length and mass. That leaves out the entropy and the number of equivalent hops, which can add two or more decades, and an error of 0.1 eV is 0.75 decades at 400 °C.", "one interstitial's passages over the highest saddle": {"100 °C": {"r²SCAN": -1.0, "PBEsol": 0.6, "RPBE": 1.0, "optB86b-vdW": 0.9}, "400 °C": {"r²SCAN": 5.0, "PBEsol": 5.9, "RPBE": 6.1, "optB86b-vdW": 6.1}, "800 °C": {"r²SCAN": 7.8, "PBEsol": 8.4, "RPBE": 8.5, "optB86b-vdW": 8.5}}}, "the lowest form, in r²SCAN": {"form": "The guest is on a site of Nb, 0.25 Å from its centre. Empty or shared sites: Si (2.8 Å from the guest), Si (3.0 Å from the guest). An atom of Nb (2.6 Å from the guest) lies off the sites, 2.39 Å from an atom of Si. An atom of Si (3.0 Å from the guest) lies off the sites, 2.27 Å from an atom of Si. An atom of Si (4.0 Å from the guest) lies off the sites, 2.27 Å from an atom of Si.", "guest's nearest atoms' distances, Å": {"Si": [2.57, 2.61, 2.62, 2.66, 2.68, 2.73, 2.79, 2.95, 2.98], "Nb": [2.59, 3.05, 3.27, 3.32]}, "guest's Bader charge, e": 0.87, "guest's Bader volume, Å³": 14.2, "guest's moment, μB": 0.0, "relaxation volume, Å³": 22.5, "atoms around the guest (x y z from it, Å)": "Si -1.11 -0.81 2.17; Nb 1.96 -1.24 -1.16; Si -1.37 0.63 -2.12; Si 1.42 0.52 2.13; Si -2.35 1.26 0.02; Si -2.26 -1.44 -0.04; Si 0.17 2.72 -0.06; Si 2.53 1.17 -0.03; Si 0.55 -0.36 -2.88; Si 0.16 -2.98 -0.04; Nb -1.02 1.93 2.14; Nb 1.37 1.93 -2.25; Nb -1.06 -2.20 -2.25; Nb 1.39 -2.19 2.12"}, "the highest saddle, in r²SCAN": {"on a hop in which": "the guest moves 1.51 Å and an atom of Si moves 1.08 Å", "guest's nearest atoms' distances, Å": {"Si": [2.4, 2.47, 2.49, 2.77, 2.94, 3.01, 3.02], "Nb": [2.56, 2.78, 2.79, 2.95]}, "guest's moment, μB": 0.0, "relaxation volume, Å³": 24.2, "atoms around the guest (x y z from it, Å)": "Si 1.47 -1.31 1.37; Si -1.21 0.15 -2.15; Si 0.23 2.46 0.31; Nb -2.38 0.91 0.23; Si 1.38 1.41 -1.94; Nb 1.42 -1.29 -2.01; Nb 2.65 0.83 0.33; Si -2.16 -1.98 0.25; Nb -0.98 -1.25 2.49; Si 1.28 0.48 2.69; Si -1.00 1.48 2.43; Nb 0.24 -3.30 0.29; Si -1.04 -2.64 -1.93"}, "path": {"about": "Energies here are r²SCAN's with the quicker settings, over form A, which is the lowest with the final ones. These hops can be repeated without end, and each round advances the guest by 2.19 Å along [0 0 1] on average.", "forms": {"A": {"energy, eV": 0.0, "form": "The guest is on a site of Nb, 0.25 Å from its centre. Empty or shared sites: Si (2.8 Å from the guest), Si (3.0 Å from the guest). An atom of Nb (2.6 Å from the guest) lies off the sites, 2.39 Å from an atom of Si. An atom of Si (3.0 Å from the guest) lies off the sites, 2.27 Å from an atom of Si. An atom of Si (4.0 Å from the guest) lies off the sites, 2.27 Å from an atom of Si."}, "B": {"energy, eV": 0.09, "form": "The guest lies off the sites, 1.29 Å from the nearest. Empty or shared sites: Si (1.3 Å from the guest), Si (1.3 Å from the guest). An atom of Si (2.4 Å from the guest) lies off the sites, 2.27 Å from an atom of Si. An atom of Si (2.4 Å from the guest) lies off the sites, 2.27 Å from an atom of Si."}, "C": {"energy, eV": 0.69, "form": "The guest lies off the sites, 1.08 Å from the nearest. Empty or shared sites: Si (1.1 Å from the guest), Si (1.6 Å from the guest), Si (3.6 Å from the guest). An atom of Si lies off the sites, 2.33 Å from the guest. An atom of Si (2.4 Å from the guest) lies off the sites, 2.23 Å from an atom of Si. An atom of Si (4.0 Å from the guest) lies off the sites, 2.23 Å from an atom of Si."}, "D": {"energy, eV": 0.73, "form": "The guest lies off the sites, 1.05 Å from the nearest. Empty or shared sites: Si (1.0 Å from the guest), Si (1.6 Å from the guest), Si (3.5 Å from the guest). An atom of Si lies off the sites, 2.32 Å from the guest. An atom of Si (2.4 Å from the guest) lies off the sites, 2.23 Å from an atom of Si. An atom of Si (3.9 Å from the guest) lies off the sites, 2.23 Å from an atom of Si."}, "E": {"energy, eV": 0.68, "form": "The guest lies off the sites, 1.29 Å from the nearest. Empty or shared sites: Si (1.3 Å from the guest), Si (1.4 Å from the guest). An atom of Si (2.3 Å from the guest) lies off the sites, 2.25 Å from an atom of Si. An atom of Si (2.3 Å from the guest) lies off the sites, 2.22 Å from an atom of Si."}}, "hops": [{"from": "B", "to": "C", "in which": "the guest moves 1.51 Å and an atom of Si moves 1.08 Å", "top, eV": 1.01}, {"from": "C", "to": "D", "in which": "an atom of Si moves 0.94 Å", "top, eV": 0.74}, {"from": "D", "to": "E", "in which": "an atom of Si moves 1.38 Å", "top, eV": 0.73}, {"from": "E", "to": "D", "in which": "an atom of Si moves 1.38 Å", "top, eV": 0.73}, {"from": "D", "to": "C", "in which": "an atom of Si moves 0.94 Å", "top, eV": 0.74}, {"from": "C", "to": "B", "in which": "the guest moves 1.51 Å and an atom of Si moves 1.08 Å", "top, eV": 1.01}]}, "run_times": ["r²SCAN relaxation of the perfect supercell, in our DFT code (162 atoms): 75 s on 16 vCPUs (AMD EPYC).", "r²SCAN single points at the full cutoff, on the fine mesh with a search for lower electronic states, and on the coarse mesh, in our DFT code, 11 runs (162 to 163 atoms): 31 to 47 s each on one H100.", "single points in PBEsol, RPBE, optB86b-vdW, in our DFT code, 2 runs (162 to 163 atoms): 15 to 55 s each on one H100.", "relaxations of a reference crystal or molecule in each functional, in our DFT code, 8 runs (1 to 9 atoms): 5 to 38 s each on 8 vCPUs (AMD EPYC).", "a search for forms and paths with the learned potential PET-OMat-S 1.0, which only proposes structures (163 atoms): 2,134 s on 8 vCPUs (AMD EPYC).", "a stretch of the search for the lowest path, which is many r²SCAN relaxations and elastic bands, in our DFT code (163 atoms): 407 s on one H100."]}